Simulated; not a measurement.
{"formula": "La4Rh", "space_group": "Pm", "property": "a calculation that gave no result", "of": {"calculation": "a core-hole calculation", "settings": {"element": "La"}}, "method": {"name": "a core-hole calculation in r²SCAN, for the crystal as relaxed in r²SCAN", "program": "VASP 6.6.1"}, "caution": "The crystal's structure or ground state is in some doubt; see the notes after the results.", "structure": {"cell": {"a": 6.635, "b": 10.325, "c": 7.3, "beta": 90.53}, "sites": [["La", "1a", 0, 0, 0], ["La", "1a", 0.193, 0, 0.5024], ["La", "1b", 0.5041, 0.5, 0.5572], ["La", "1b", 0.6864, 0.5, 0.0788], ["La", "2c", 0.0084, 0.3191, 0.7113], ["La", "2c", 0.1739, 0.3189, 0.2136], ["La", "2c", 0.5197, 0.1776, 0.8751], ["La", "2c", 0.6728, 0.1815, 0.3728], ["Rh", "1a", 0.4172, 0, 0.17], ["Rh", "1a", 0.7719, 0, 0.67], ["Rh", "1b", 0.9299, 0.5, 0.4173]], "relaxed_in": "r²SCAN", "starting_structure": "a guess, made by putting other elements into another crystal's structure, and relaxing or resizing it with learned potentials"}, "ground_state": {"method": "r²SCAN", "program": "our DFT code", "energy_above_hull_meV_per_atom": 21, "magnetic_order": "ferromagnetic", "kind_of_order_is_decided_in_this_method": false}, "notes_on_the_results": {"notes": ["It was stopped before it finished.", "The remaining notes are on the crystal's structure and ground state.", "The magnetic order is undecided, since the lowest states are too close to rank with confidence. DFT often gives a metal weak moments that the real one lacks, so this one's may not be real."]}, "run_times": {"this_calculation": ["VASP, r²SCAN ground state with its core levels (15 atoms, 180 k-points, spin-polarised): 4.0 h on 16 vCPUs (AMD EPYC).", "VASP, r²SCAN ΔSCF core-level binding energy from a ground state and a core-hole run, unfinished (60 atoms, 16 k-points, spin-polarised): 16 h on 16 vCPUs (AMD EPYC).", "Together these used 320 vCPU-hours."]}}